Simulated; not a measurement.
{"formula": "FrCl4", "space_group": "P2_1/c", "property": "Bader charges", "method": {"name": "r²SCAN+rVV10, with Bader's analysis of the density", "program": "our DFT code", "known_error": "In our tests on over 100 crystals, our DFT code's and VASP's mean charges of an element differed by 0.01 e in the median, and by about 0.3 e at most, in perchlorates, where our DFT code's match a calculation with all the electrons."}, "notes": ["Sites are numbered by element in the order of the structure's list, and are given only where an element's atoms differ by 0.05 e or more.", "A Bader charge is not an oxidation state: in a salt it's usually smaller, and in an alloy it also counts how the atoms share the space.", "Our own script averages the atoms' charges, and gives any maximum of the density on a bond between two like atoms of a non-metal or metalloid to those atoms.", "The values leave out spin–orbit coupling.", "The remaining notes are on the crystal's structure and ground state.", "Nearly all the compounds of Fr from which the hull is built are copies of like elements' compounds, so a missing competing phase is likelier than usual.", "DFT overbinds the Cl₃⁻ ion. In our test of the free ion, Cl⁻ and Cl₂ bind by 1.07 eV in CCSD(T), but by 1.50 in r²SCAN and 1.29 in HSE06. So a crystal that holds it can seem more stable than it is, by about that difference for each ion. In our tests on three salts of Br₃⁻ and I₃⁻, which are measured from the solid halogens, r²SCAN and HSE06 differed by under 0.1 eV, against 0.6 to 0.7 for those of F₃⁻.", "The gap of a halide in r²SCAN+rVV10 is typically 25 to 35% too narrow, by our tests."], "values": {"mean_charges_e": {"Fr": 0.9, "Cl": -0.22}, "charges_of_unlike_sites_e": {"Cl1": -0.11, "Cl2": -0.41, "Cl3": -0.04, "Cl4": -0.34}, "mean_basin_volumes_Å3": {"Fr": 40.7, "Cl": 30.0}}, "structure": {"cell": {"a": 8.906, "b": 7.565, "c": 10.595, "beta": 115.25}, "sites": [["Fr", "4e", 0.2226, 0.1495, 0.3087], ["Cl", "4e", 0.0514, 0.6254, 1.0005], ["Cl", "4e", 0.1792, 0.5454, 0.4713], ["Cl", "4e", 0.3634, 0.6953, 0.3976], ["Cl", "4e", 0.4718, 0.1494, 0.6717]], "relaxed_in": "r²SCAN+rVV10", "starting_structure": "a guess, made by putting other elements into another crystal's structure, with its cell estimated from like compounds, by learned potentials and a fit to DFT's volumes"}, "ground_state": {"method": "r²SCAN+rVV10", "program": "our DFT code", "energy_above_hull_meV_per_atom": 14, "magnetic_order": "none"}, "run_times": {"this_property": ["Our DFT code, r²SCAN+rVV10 single point with Bader charges (20 atoms, 72 k-points): 16 s on 16 vCPUs (AMD EPYC)."]}}